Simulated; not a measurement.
{"formula": "CmP3O9·3H2O", "space_group": "P-6", "property": "effective masses", "method": {"name": "r²SCAN without spin–orbit coupling or phonons, as the bare bands' conductivity masses, averaged over each edge's carriers at 300 K", "program": "The DFT code and BoltzTraP2 26.3.1"}, "notes": ["A carrier's mass is the harmonic mean over directions.", "The distance to the next band is the least at one k-point, among the states within 0.1 eV of the edge.", "A density-of-states mass is that of one band with both spins which would hold as many carriers.", "The moments are held in their order, which a real crystal may have lost at 300 K. Another order, even of nearly the same energy, can halve or double a heavy mass.", "Values are capped at 50 mₑ. A heavier mass is only rough, and the interpolation's noise can make it far too light.", "In reality an actinide's 5f bands are much changed by spin–orbit coupling and by correlation, which are left out, so the figures for any edge that is made of them are only a rough guide.", "The remaining notes are on the crystal's structure and ground state.", "Nearly all the compounds of Cm from which the hull is built are copies of like elements' compounds, so a missing competing phase is likelier than usual.", "The gap in r²SCAN is typically 20 to 30% too narrow, by our tests.", "With spin–orbit coupling a gap in r²SCAN is usually too narrow, so it needn't be nearer the real one than the gap without.", "r²SCAN can choose the wrong magnetic order, or give one to a crystal that really has none."], "caution": "Some of these results are doubtful; see the notes after them.", "values": {"electron_mass_mₑ": "over 50", "electron_masses_by_direction_mₑ": {"in the ab plane": "over 50", "along c": 43}, "electron_density_of_states_mass_mₑ": 27, "effective_density_of_conduction_states_at_300_K_per_cm3": 3.5e+21, "conduction_bottom_at": "A", "distance_to_the_next_conduction_band_of_its_spin_eV": 0.0, "distance_to_the_conduction_bottom_of_the_other_spin_eV": 0.5, "hole_mass_mₑ": 17, "hole_masses_by_direction_mₑ": {"in the ab plane": "over 50", "along c": 6.2}, "hole_density_of_states_mass_mₑ": 19, "effective_density_of_valence_states_at_300_K_per_cm3": 2e+21, "valence_top_at": "L", "distance_to_the_next_valence_band_of_its_spin_eV": 0.0, "distance_to_the_valence_top_of_the_other_spin_eV": 0.52}, "structure": {"cell": {"a": 6.646, "c": 6.091}, "sites": [["Cm", "1a", 0, 0, 0], ["H", "6l", 0.0397, 0.4899, 0.1252], ["P", "3k", 0.3841, 0.2766, 0.5], ["O", "3j", 0.0317, 0.3965, 0], ["O", "3k", 0.4764, 0.0958, 0.5], ["O", "6l", 0.2644, 0.2588, 0.2888]], "relaxed_in": "r²SCAN", "starting_structure": "a guess, made by putting other elements into another crystal's structure, with its cell estimated from like compounds, by learned potentials and a fit to DFT's volumes"}, "ground_state": {"method": "r²SCAN", "program": "dft", "energy_above_hull_meV_per_atom": 34, "magnetic_order": "ferromagnetic", "kind_of_order_is_decided_in_this_method": false}, "notes_on_the_results": {"notes": ["Electrons, whose edge lies at A: 600 mₑ in the ab plane and 42.7 along c, with a harmonic mean of 110. Their density-of-states mass, that of one band with both spins which would hold as many carriers as all their valleys do, is 27.1 mₑ. At the edge's own wavevector, the next band of its spin lies 0.03 eV higher. Among the states within 0.1 eV of the edge, that vertical distance falls to zero. The other spin's edge lies about 0.50 eV higher.", "Holes, whose edge lies at L: 150 mₑ in the ab plane and 6.24 along c, with a harmonic mean of 17.3. Their density-of-states mass, that of one band with both spins which would hold as many carriers as all their valleys do, is 18.7 mₑ. At the edge's own wavevector, the next band of its spin lies 0.02 eV lower. Among the states within 0.1 eV of the edge, that vertical distance falls to zero. The other spin's edge lies about 0.52 eV lower.", "HSE06 puts the conduction bottom at Γ, so the electrons' masses may differ from these.", "HSE06 puts the valence top at M, so the holes' masses may differ from these.", "The remaining notes are on the crystal's structure and ground state.", "The magnetic order is undecided, since the lowest states are too close to rank with confidence.", "The gap depends on the order: in r²SCAN and on the same k-points, another state, with opposed spins and no net moment, has a gap that is 0.07 eV wider."], "on_the_method": {"known_error": "We have no test on magnets or on bands as narrow as its electrons' and holes', whose masses depend strongly on the functional, and whose real carriers often hop as small polarons."}}, "run_times": {"this_property": ["r²SCAN single point with band energies, 5 runs (22 atoms, 6×6×6 k-mesh, spin-polarised): from 26 s (bands at 1 k-point) to 2.2 min (bands at 320 k-points) on 16 vCPUs (Intel Xeon), summing to 6.5 min.", "BoltzTraP2, band interpolation and Boltzmann transport (22 atoms, 14 bands, 216 irreducible k-points): 5 s on 4 vCPUs (AMD EPYC).", "Together these used 1.7 vCPU-hours."]}}